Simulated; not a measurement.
{"reaction": "SiH(N(CH3)2)3 + Cl → Si(N(CH3)2)3 + HCl", "what": "Abstraction in the gas: Cl takes H from Si.", "about": "One reaction of two uncharged molecules in the gas. The first is a precursor for atomic layer or chemical vapour deposition, a fragment of one or the product of its earlier exchanges, and the other a co-reactant, etchant, by-product or radical that it may meet. Such reactions run where doses overlap, and are only analogues of those on a surface. The reaction was listed by rule, so the same pair may react faster in another way, and its molecules may never have been made. Each is taken as a monomer, though some, such as BH3 and many of Al's, dimerise. Formulas show which atoms are joined, and no multiple bonds.", "method": {"program": "PySCF 2.15.1, in Gaussian basis sets with density fitting. Elements beyond Kr have scalar-relativistic core potentials, and lighter ones no relativity.", "search": "The learned potential OrbMol-v2 searched each molecule's shapes, conformers and spins. It sought the path from random guesses with the bonds half made, and by drawing the free molecules together, and followed each saddle down on both sides. Isomers of one complex are taken to interconvert freely.", "structures": "The lowest few forms of each molecule and the lowest path's saddles were relaxed in ωB97X-D3(BJ), in def2-TZVP with def2-SVP on C and H. So were that path's intermediates, and the reactants' complex and the deepest one where the potential binds them by over 34 kJ/mol, in one whole spin. That functional also gave the harmonic vibrations (by finite differences), the dipoles, the Mayer bond orders and the Hirshfeld charges, whose free atoms are spherical, spin-restricted Hartree–Fock ones.", "energies": "Single points on those structures in def2-TZVPD, with no counterpoise correction. ωB97M-V is the main method, and each molecule has the spin that is lowest in it. Open shells are unrestricted, and so is a singlet saddle, pair's complex or molecule with a partly filled d shell, where ωB97X-D3(BJ) finds that lower. Those states were tested for stability only in that functional, from which the others start. The d⁰ molecules of Cr, Ru and Os were tested too, unless a doubt says otherwise, but are taken as open shells only where all four functionals prefer that by 8 kJ/mol or more, since exact exchange favours it. Other singlet molecules are restricted and untested. r²SCAN has no exact exchange, and usually puts barriers too low. Spin–orbit coupling is left out, but for the levels of free O, OH and halogen atoms, which are from separate first-order PBE0 runs in our DFT code.", "thermal_terms": "Ideal gases at 1 bar, of rigid rotors with unscaled harmonic vibrations, each in one conformer. The entropy of modes under about 100 cm⁻¹ is damped by Grimme's formula. All the methods share these terms.", "rates": "Transition-state theory from the free reactants over each saddle, with Eckart's tunnelling. That is in series with their meeting, as hard spheres 5 Å across, and with the products' parting, by detailed balance with such a meeting (or for a single product, with its falling apart at kT/h). They're forward rates, in the limit of high pressure, with any complex in a steady state. An error of 10 kJ/mol changes one eightfold at 300 °C. The shared entropies' error can be tenfold too, and isn't in the spread."}, "known_errors": ["Against measurements on small molecules, ωB97M-V missed three of our five marks. Its reaction enthalpies are off by 7 kJ/mol on average (8%) in 27 cases with no transition metal, which passed, and by 20 (24%) in 14 with one, which missed. Its 16 rates of abstraction are off threefold on average, which passed. Its 12 other rates are off twentyfold, and their changes between like cases by 106%, which missed. The worst are its only two of transition metals: Ti(NMe2)4 with NH3 is ten million times too slow, for no known reason, and Fe(CO)4 with H2, which changes spin, 20,000 times too fast. Its 20 activation energies are off by 7 kJ/mol (42%), which missed. In that order CCSD(T), which lacks that Ti case, is off by 6%, 16%, elevenfold, eightfold and 21%. Four more cases have no calculated rate. Nearly all the rates are of silanes and germanes, and none is of Mo, W, Ru, Rh or Ir, nor of an exchange between centres, a silylation, an addition to an oxo or a transfer of O.", "In 47 random cases with a rate, most of them small, a separate search from other random starts gave one over ten times higher in 1 (2%), by 300,000 times, and over ten times lower in 2.", "DFT refines only the potential's lowest saddle for a stage, unless that fails. "], "molecules": {"SiH(N(CH3)2)3": {"spin": "singlet", "reacting_bonds": ["Si–H 1.49 Å, order 0.97"], "charges_e": ["Si +0.41"], "dipole_D": 1.03, "symmetry_number": 3}, "Cl": {"spin": "doublet", "dipole_D": 0.0, "symmetry_number": 1}, "Si(N(CH3)2)3": {"spin": "doublet", "dipole_D": 1.0, "symmetry_number": 3}, "HCl": {"spin": "singlet", "reacting_bonds": ["Cl–H 1.28 Å, order 0.99"], "charges_e": ["Cl -0.13"], "dipole_D": 1.26, "symmetry_number": 1}}, "reaction_enthalpy_at_298_K_kJ_mol": {"ωB97M-V": -30.3, "PW6B95-D3(BJ)": -41.9, "PBE0-D3(BJ)": -48.2, "r²SCAN-D4": -55.3, "range": "25.0 kJ/mol, 57% of their mean size", "signs": "agree"}, "of_which_zero_point_kJ_mol": -7.6, "reaction_entropy_at_298_K_J_mol_K": 42.0, "ωB97M-V_reaction_free_energy_at_1_bar_kJ_mol": {"100 °C": -45.7, "200 °C": -49.6, "300 °C": -53.4, "400 °C": -57.0}, "paths": [{"whole_spin": "doublet", "tries": 88, "path": "The lowest found. A lower one may exist.", "stages": [{"no_barrier": "On the potential the free products can fall together into the reactants' complex with no barrier. ωB97X-D3(BJ) single points at 17 places on that approach, from +4 to -45 kJ/mol over those molecules in their lowest spins, show none over 4 kJ/mol, though one between two of them wouldn't show, and that functional and basis tend to bind more than ωB97M-V does."}], "lowest_complexes_found": [{"what": "the reactants' complex", "enthalpy_over_the_free_reactants_at_298_K_kJ_mol": {"ωB97M-V": -85.7, "PW6B95-D3(BJ)": -96.6, "PBE0-D3(BJ)": -96.7, "r²SCAN-D4": -112.2, "range": "26.5 kJ/mol, 27% of their mean size", "signs": "agree"}, "entropy_at_298_K_J_mol_K": -118.4, "parting": ["Si–H 1.47 Å, order 1.00"], "forming": ["Cl–H 2.99 Å, order 0.00"], "other_bonds_between_the_two": ["Si–Cl 3.07 Å, order 0.13", "N–Cl 2.41 Å, order 0.42"], "charge_on_the_first_reactants_atoms_e": 0.27, "spin_on_them": 0.49}]}], "rates": {"no_saddle": "The methods enter only by the reaction's free energy, so their agreement says nothing of the rate's error.", "°C": [100, 200, 300, 400], "log10_rate_constant_cm3_per_molecule_and_s": {"hard spheres": [-9.4, -9.3, -9.3, -9.3]}, "ωB97M-V_log10_chance_per_collision": [0.0, 0.0, 0.0, 0.0], "ωB97M-V_limited_at_300_°C_by": "the reactants' meeting, so this is only a ceiling, and the need to line up can make the real rate far lower"}, "run_times": ["search over shapes, conformers and spins, with the learned potential OrbMol-v2, 2 runs (28 to 29 atoms): 83 to 133 s each on 16 vCPUs (AMD EPYC).", "ωB97X-D3(BJ) relaxations and vibrations, and single points in four functionals, in PySCF, 2 runs (28 to 29 atoms): 1,733 to 2,529 s each on 16 vCPUs (AMD EPYC).", "ωB97X-D3(BJ) relaxations and vibrations, and single points in four functionals, in PySCF, 2 runs (1 to 2 atoms): 4 to 8 s each on 4 vCPUs (AMD EPYC).", "search over shapes, conformers and spins, with the learned potential OrbMol-v2 (2 atoms): 10 s on 4 vCPUs (AMD EPYC).", "search for a reaction's path, with the learned potential OrbMol-v2 (30 atoms): 816 s on 16 vCPUs (Intel Xeon).", "ωB97X-D3(BJ) single points along a path, in PySCF (30 atoms): 1,206 s on 16 vCPUs (AMD EPYC).", "ωB97X-D3(BJ) relaxation of a complex, its vibrations, and single points in four functionals, in PySCF (30 atoms): 4,303 s on 16 vCPUs (Intel Xeon)."]}